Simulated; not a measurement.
{"property": "wetting of a surface by a metal: the energies of its first pseudomorphic layers", "metal": "Zr", "substrate": "Hf(0001)", "series": ["Whole layers on Hf(0001), by the metal", "Whole layers of Zr, by the substrate"], "slab": "The slab was cut from the bulk crystal, and its lowest 2 atoms are held. Its cell has 8 atoms.", "method": "Plane-wave PAW DFT, with a dipole correction, a 15×15 k-mesh and 0.15 eV of Gaussian smearing, from which the energies are extrapolated to none. r²SCAN+rVV10 (cutoff 450 eV) chose the structures. PBEsol (420 eV), rev-vdW-DF2 (420 eV) and RPBE (420 eV) relaxed those again wherever they give a value, with no wider search. Each of these has its own lattice constant, with r²SCAN+rVV10's c/a. In the DFT code each final energy had a search for lower electronic states with collinear spins, which doesn't try every magnetic order. There is no spin–orbit, zero-point or thermal term, and no vibrations were calculated. The free atom is in each method's lowest state, which needn't be the real atom's.", "search": "Each layer has one atom in the face's smallest cell. It was relaxed from each deep hollow of the best stack so far. Each method then relaxed the best again from a shifted start with no symmetry, while the other places may be saddles. The buried layer began as the first, with its atom and the substrate's top one swapped. The face's smallest cell allows nothing with a longer period, such as a slightly denser or looser layer, a dislocation, a ripple, or an alloy or antiferromagnetic order within a layer, any of which could lie lower. The clean face is unreconstructed too, which favours wetting where the real one reconstructs.", "definitions": "A layer's energy is the best stack's with it less the best without it, for each atom, over the unstrained bulk metal. If the first is negative, a whole layer is lower than large islands on this bare surface, so the metal wets it in equilibrium. If it's positive, this pseudomorphic layer alone doesn't wet.", "known_errors": "This method missed our own mark against measurements. In r²SCAN+rVV10 the first layer's sign gave the observed growth in 29 of 35 pairs, and wrongly said 'wets' in 1 and 'does not wet' in 5, while guessing that metals alone are wetted gets 29. Most of the latter misses are cobalt's. Real growth needn't be in equilibrium, and no nitride or carbide was among those pairs. On twelve of their own faces, metals' layers, which should be zero, were within 0.04 eV of it (about 1% of their cohesive energies). The smallest cell can hold a layer that isn't stable. Growing a stack layer by layer can miss a lower one. ", "doubts": ["Some of these results are doubtful; see the notes after them."], "layers'_energies_over_the_bulk_metal_eV": {"layer 1": {"r²SCAN+rVV10": -0.12, "PBEsol": -0.08, "rev-vdW-DF2": -0.07, "RPBE": -0.08}, "layer 2": {"r²SCAN+rVV10": 0.02, "PBEsol": 0.02, "rev-vdW-DF2": 0.02, "RPBE": 0.02}, "layer 3": {"r²SCAN+rVV10": 0.0, "PBEsol": -0.01, "rev-vdW-DF2": -0.01, "RPBE": -0.01}}, "agreement_on_the_sign": {"layer 1": "all 4 methods agree", "layer 2": "too close to tell, as a value is within 0.04 eV of zero", "layer 3": "too close to tell, as a value is within 0.04 eV of zero"}, "first_layer's_change_of_the_surface_energy_J_per_m2": {"r²SCAN+rVV10": -0.21, "PBEsol": -0.15, "rev-vdW-DF2": -0.13, "RPBE": -0.14}, "first_layer's_binding_against_free_atoms_eV": {"r²SCAN+rVV10": 6.07, "PBEsol": 6.87, "rev-vdW-DF2": 6.42, "RPBE": 5.74}, "first_layer_buried_under_the_substrate's_top_layer_over_lying_on_it_eV": {"r²SCAN+rVV10": 0.14, "PBEsol": 0.11, "rev-vdW-DF2": 0.1, "RPBE": 0.1}, "free_atom's_unpaired_electrons": {"r²SCAN+rVV10": 4.0, "PBEsol": 4.0, "rev-vdW-DF2": 2.0, "RPBE": 2.0}, "bulk_metal_cohesive_energy_eV": {"r²SCAN+rVV10": 5.96, "PBEsol": 6.79, "rev-vdW-DF2": 6.35, "RPBE": 5.66}, "in_r²SCAN+rVV10": {"surface_cell_ang": [[3.186, 0.0], [1.593, 2.759]], "bulk_metal": "hcp, with a = 3.234 Å and c = 5.139 Å", "principal_strains_of_the_layers_percent": {"against its own hcp (0001)": [-1.5, -1.5]}, "clean_slab": {"work_function_eV": 4.35}, "with 1 layer": {"neighbours_beneath_from_the_first_layer_up": ["3 Hf at 3.06 Å, and straight above Hf at a depth of 5.01 Å"], "top_layer's_other_places_over_this_one_eV": {"3 Hf at 3.07 Å": 0.05}, "Hirshfeld_moments_from_the_first_layer_up_muB": [0.98], "top_layer's_d_band_centre_within_-10_to_8_eV_of_the_Fermi_level_eV": 1.47, "work_function_eV": 4.13, "atoms_ang": ["Hf 0.000 0.000 2.000", "Hf 3.186 1.840 4.513", "Hf 0.000 0.000 7.075", "Hf 3.186 1.840 9.572", "Hf 0.000 0.000 12.091", "Hf 3.186 1.840 14.607", "Hf 0.000 0.000 17.105", "Hf 3.186 1.840 19.669", "Zr 4.779 2.759 22.114"]}, "with 2 layers": {"neighbours_beneath_from_the_first_layer_up": ["3 Hf at 3.20 Å, and straight above Hf at a depth of 5.11 Å", "3 Zr at 3.09 Å, and straight above Hf at a depth of 5.09 Å"], "top_layer's_other_places_over_this_one_eV": {"3 Zr at 3.09 Å": 0.05}, "Hirshfeld_moments_from_the_first_layer_up_muB": [-0.05, 0.95], "top_layer's_d_band_centre_within_-10_to_8_eV_of_the_Fermi_level_eV": 1.45, "work_function_eV": 4.12, "atoms_ang": ["Hf 0.000 0.000 2.000", "Hf 3.186 1.840 4.513", "Hf 0.000 0.000 7.075", "Hf 3.186 1.839 9.572", "Hf 0.000 0.000 12.092", "Hf 3.186 1.839 14.601", "Hf -0.001 0.000 17.125", "Hf 3.186 1.839 19.617", "Zr 4.779 2.759 22.230", "Zr 7.965 4.598 24.710"]}, "with 3 layers": {"neighbours_beneath_from_the_first_layer_up": ["3 Hf at 3.15 Å, and straight above Hf at a depth of 5.06 Å", "1 Zr at 3.23 Å and 2 Zr at 3.24 Å, and straight above Hf at a depth of 5.22 Å", "3 Zr at 3.08 Å, and straight above Zr at a depth of 5.13 Å"], "top_layer's_other_places_over_this_one_eV": {"3 Zr at 3.09 Å": 0.05}, "Hirshfeld_moments_from_the_first_layer_up_muB": [0.02, -0.06, 0.95], "top_layer's_d_band_centre_within_-10_to_8_eV_of_the_Fermi_level_eV": 1.44, "work_function_eV": 4.12, "atoms_ang": ["Hf 0.000 0.000 2.000", "Hf 3.186 1.840 4.513", "Hf 0.000 0.000 7.076", "Hf 3.187 1.840 9.570", "Hf 0.002 0.001 12.094", "Hf 3.189 1.841 14.599", "Hf 0.004 0.002 17.125", "Hf 3.192 1.842 19.626", "Zr 4.785 2.763 22.180", "Zr 7.972 4.602 24.842", "Zr 9.566 5.523 27.314"]}, "with the buried layer": {"top_atoms_ang": ["Hf 3.186 1.839 14.613", "Hf 0.000 0.000 17.094", "Zr 3.186 1.839 19.736", "Hf 4.779 2.759 22.152"]}}, "notes_on_the_results": {"doubts": ["The clean slab is magnetic in r²SCAN+rVV10 and RPBE, which may be an artefact, and the energies there include whatever of that magnetism the metal quenches."]}, "run_times": ["r²SCAN+rVV10 relaxation of a bulk metal in the DFT code, 2 runs (2 atoms): 15 to 16 s each on 8 vCPUs (AMD EPYC).", "r²SCAN+rVV10 relaxation of a clean slab (8 atoms): 300 s on 16 vCPUs (AMD EPYC).", "r²SCAN+rVV10 relaxation of whole layers, with the search for lower states, in the DFT code, 8 runs (9 to 11 atoms): 362 to 1,467 s each on 8 vCPUs (AMD EPYC, Intel Xeon).", "r²SCAN+rVV10 relaxation of whole layers from a shifted start, with no symmetry, in the DFT code, 4 runs (9 to 11 atoms): 172 to 253 s each on 8 vCPUs (AMD EPYC).", "PBEsol relaxation of a bulk metal in the DFT code, 2 runs (2 atoms): 10 s each on 8 vCPUs (AMD EPYC).", "PBEsol relaxation of a clean slab (8 atoms): 28 s on 16 vCPUs (AMD EPYC).", "PBEsol relaxation of whole layers, with the search for lower states, in the DFT code, 4 runs (9 to 11 atoms): 187 to 346 s each on 8 vCPUs (AMD EPYC).", "PBEsol relaxation of whole layers from a shifted start, with no symmetry, in the DFT code, 4 runs (9 to 11 atoms): 79 to 99 s each on 8 vCPUs (AMD EPYC).", "rev-vdW-DF2 relaxation of a bulk metal in the DFT code, 2 runs (2 atoms): 12 to 14 s each on 8 vCPUs (AMD EPYC).", "rev-vdW-DF2 relaxation of a clean slab (8 atoms): 25 s on 16 vCPUs (AMD EPYC).", "rev-vdW-DF2 relaxation of whole layers, with the search for lower states, in the DFT code, 4 runs (9 to 11 atoms): 237 to 309 s each on 8 vCPUs (AMD EPYC).", "rev-vdW-DF2 relaxation of whole layers from a shifted start, with no symmetry, in the DFT code, 4 runs (9 to 11 atoms): 69 to 123 s each on 8 vCPUs (AMD EPYC).", "RPBE relaxation of a bulk metal in the DFT code, 2 runs (2 atoms): 9 to 22 s each on 8 vCPUs (AMD EPYC).", "RPBE relaxation of a clean slab (8 atoms): 32 s on 16 vCPUs (AMD EPYC).", "RPBE relaxation of whole layers, with the search for lower states, in the DFT code, 4 runs (9 to 11 atoms): 387 to 630 s each on 8 vCPUs (AMD EPYC).", "RPBE relaxation of whole layers from a shifted start, with no symmetry, in the DFT code, 4 runs (9 to 11 atoms): 121 to 331 s each on 8 vCPUs (AMD EPYC).", "r²SCAN+rVV10 single point of a clean slab, with the search for lower states, in the DFT code (8 atoms): 186 s on 16 vCPUs (AMD EPYC).", "r²SCAN+rVV10 states of a free atom in the DFT code (1 atoms): 291 s on 8 vCPUs (AMD EPYC).", "PBEsol single point of a clean slab, with the search for lower states, in the DFT code (8 atoms): 90 s on 16 vCPUs (AMD EPYC).", "PBEsol states of a free atom in the DFT code (1 atoms): 100 s on 8 vCPUs (AMD EPYC).", "rev-vdW-DF2 single point of a clean slab, with the search for lower states, in the DFT code (8 atoms): 69 s on 16 vCPUs (AMD EPYC).", "rev-vdW-DF2 states of a free atom in the DFT code (1 atoms): 60 s on 8 vCPUs (AMD EPYC).", "RPBE single point of a clean slab, with the search for lower states, in the DFT code (8 atoms): 120 s on 16 vCPUs (AMD EPYC).", "RPBE states of a free atom in the DFT code (1 atoms): 22 s on 8 vCPUs (AMD EPYC)."]}